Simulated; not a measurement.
{"formula": "Ca5BiP2", "space_group": "I4/mcm", "property": "magnetic ground state among collinear orders", "method": {"name": "r²SCAN+rVV10", "program": "dft", "known_error": "On insulators without a U in our tests, it told rightly whether a magnet has a net moment or is an antiferromagnet in 124 of 135, missed measured ordered moments by 0.4 μB on average, and gave an order to 9 of 22 that really have none. Its competing phases and elements may have used any of our builds. Put on one zero, their energies agreed within 0.13 meV per atom in nine of ten, but about one magnetic run in fifty ended in another state."}, "notes": ["The moments are spins alone, and a site's is that within a sphere whose radius is about 0.4 of its atom's shortest bond.", "A label such as Ca2 counts that element's sites, in the structure's order.", "The values leave out spin–orbit coupling."], "caution": "Some of these results are doubtful; see the notes after them.", "structure": {"cell": {"a": 7.952, "c": 13.723}, "sites": [["Ca", "4c", 0, 0, 0], ["Ca", "16l", 0.1498, 0.6498, 0.1308], ["Bi", "4a", 0, 0, 0.25], ["P", "8h", 0.3416, 0.8416, 0]], "relaxed_in": "r²SCAN+rVV10", "starting_structure": "a guess, made by putting other elements into another crystal's structure, and relaxing or resizing it with learned potentials"}, "values": {"magnetic_order": "antiferromagnetic", "kind_of_order_is_decided_in_this_method": true, "net_moment_μB_per_formula_unit": 0.0, "site_moments_μB": {"Ca2": [0.04, -0.04], "P": [0.01, -0.01]}, "list_of_orders": [{"order": "the ground state's order (spins opposed in none of the Ca2–Ca2 pairs at 3.59 Å and half at 3.97 Å)", "energy_meV_per_magnetic_atom": -7.8}, {"order": "spins opposed in half of the Ca2–Ca2 pairs at 3.59 Å and half at 3.97 Å", "energy_meV_per_magnetic_atom": -5.0}, {"order": "spins opposed in all of the Ca2–Ca2 pairs at 3.59 Å and none at 3.97 Å", "energy_meV_per_magnetic_atom": -2.9}, {"order": "spins opposed in all of the Ca2–Ca2 pairs at 3.59 Å and all at 3.97 Å", "energy_meV_per_magnetic_atom": -1.9}, {"order": "parallel spins", "energy_meV_per_magnetic_atom": 0}]}, "ground_state": {"method": "r²SCAN+rVV10", "program": "dft", "energy_above_hull_meV_per_atom": 0}, "notes_on_the_results": {"notes": ["By their coarse meshes of k-points, the list's energies can be several meV off.", "Spins are parallel out to 3.59 Å, and opposed in half of the Ca2–Ca2 pairs at 3.97 Å and in none at 4.05 Å. Each spin is spread over several atoms or lies between them. The spin density's absolute value adds up to 0.90 μB per formula unit, and the moments within atomic spheres, without their signs, to 0.16. The state that counts as parallel spins has a net moment of 1.00 μB per formula unit.", "This is the lowest state found from 18 collinear starts. The list's distances and energies, per magnetic atom, are from rougher runs with fewer k-points, on the structure relaxed from parallel spins. With the full k-points, and relaxed only where that promised a gain, this state lies 7.8 meV per magnetic atom below parallel spins. Relaxing this order promised next to no gain, so its structure is the one to which the parallel start relaxed. Most of the moment lies outside the spheres of the atoms that count as magnetic, so these energies aren't couplings between those atoms' spins. The list leaves out the starts that lost their opposed spins, or that were compared only on other k-points, and some higher states. The atoms that count as magnetic here are 4/5 of the Ca.", "The ground state's band edges weren't searched for again with spin–orbit coupling, so its gap with that may be too wide."]}}